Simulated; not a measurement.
{"material": "Fm-3m NbN(100) on Pm-3m Ca₃SnO(100)", "family": "metals on semiconductors and insulators", "design": {"substrate": "Ca3SnO", "film": "NbN", "fit": 1}, "method": "One abrupt interface between two stoichiometric slabs in vacuum, at 0 K, with the film strained to the substrate. Indices are on the axes of each space group's standard setting. Each crystal was relaxed beforehand in r²SCAN+rVV10 in VASP. The learned potential PET-MAD ranked its faces and endings, and with D3 chose the arrangement, and but for magnetic metals and some other magnets set the film's thinning and inner displacements and each slab's far face, which DFT holds as they are. r²SCAN+rVV10 in our DFT code (PAW, 480 eV, dipole correction) relaxed up to 6 Å on each side of the interface, and the same atoms of each slab alone, for up to three pairs of endings. The values are those of the pair with the highest work of separation less the cost of its two cuts, which is the potential's less what the bare slabs gain in DFT. Band edges are those of the unstrained bulk crystals in HSE06, plus any spin–orbit shift from r²SCAN in VASP, lined up by the atoms' potentials in each slab's middle, and followed to the interface along any field there.", "check_against_measurements": {"summary": "The barriers were compared with published measurements on 249 pairs, whatever face was measured and with a pair's two barriers related by its measured gap, and were 0.45 eV off for electrons and 0.53 for holes (root mean square), with the largest misses on wide gaps. Their differences between two substrates under one metal beat predicting none, though for electrons only narrowly without the gaps of over 5 eV, but those between two metals on one substrate didn't: they were 0.44 eV off against 0.38, though 70% of those measured at 0.2 eV or more had the right sign. The works were compared with those of 62 pairs, mostly from liquid drops on ceramics or glass and then raised by 28% (the median by which the solid metals' calculated surface energies exceed their liquids' measured surface tensions), and were 0.76 J/m² too high on average, most of all on nitrides, SiC and diamond, and their differences were worse than predicting none (1.04 against 0.54 J/m²). The dipole is unchecked. Where two metals' barriers were calculated to differ by 0.65 eV or more, the measured difference was typically a third of that, so a ranking of metals is the calculation's, and may not hold in real contacts. The 25 electron barriers that were calculated at 0.6 eV or less, with 1.5 eV or more for holes, were 0.5 eV too low on average. About a fifth of the library was added after this comparison: most of its magnets, ordered alloys and semimetals, every crystal of over 24 atoms, and those with Pr, Nd or a noble gas. Eleven electron barriers with those metals, seven of them Cr's, were then 0.77 eV off, or 0.43 without Cr on BN, which was 2.2 eV too low. Three more were stopped unfinished.", "properties": {"electron barrier": {"bar": "missed, with an error in a change of substrate of 0.63 eV, against a bar of 0.40 and 1.31 for predicting no change", "least_change_taken_as_resolved": "0.65 eV"}, "hole barrier": {"bar": "missed, with an error in a change of substrate of 0.80 eV, against a bar of 0.40 and 1.71 for predicting no change", "least_change_taken_as_resolved": "0.8 eV"}}, "failed": {"a barrier's change between two metals on one substrate": "an error of 0.44 eV, against a bar of 0.40 and 0.38 for predicting no change", "work of separation": "an error in a change of 1.04 J/m², against a bar of 0.45 and 0.54 for predicting no change"}}, "known_limit": "Against measurements of liquid metals on crystals with a gap, this method's works of separation did worse than predicting no change. They are those of ideal, clean faces, and can be many times the measured ones, above all on diamond, SiC and nitrides.", "warnings": ["Nothing tests how far the two crystals would react in time, or whether this interface could be grown. Other faces, endings or oxygen contents can give very different values."], "caution": "Some of these results are doubtful; see the notes after them.", "substrate": {"formula": "Ca3SnO", "space_group": "Pm-3m", "lattice_lengths_A": [4.809, 4.809, 4.809], "face": "(100)", "cells_in_the_ending": 2, "outer_planes_before_relaxing": "Ca₂O, Ca₂Sn₂ at 2.4 Å", "on_the_relaxed_bare_face": "each element's outermost atom lies at a depth of 0.0 Å for O, 0.0 Å for Ca and 2.1 Å for Sn", "hse06_gap_eV": 0.24, "r2scan_rvv10_gap_without_spin_orbit_coupling_eV": 0.12, "spin_orbit_coupling_included": true, "bare_ionisation_energy_eV": 1.56, "bare_electron_affinity_eV": 1.32}, "film": {"formula": "NbN", "space_group": "Fm-3m", "lattice_lengths_A": [4.404, 4.404, 4.404], "face": "(100)", "cells_in_the_ending": 1, "outer_planes_before_relaxing": "NbN, NbN at 2.2 Å", "on_the_relaxed_bare_face": "each element's outermost atom lies at a depth of 0.0 Å for N and 0.4 Å for Nb", "note": "The lattice lengths are the unstrained crystal's, and the bare levels the strained film's.", "bare_work_function_eV": 3.01}, "fit": "9 cells of NbN(100) on 4 of Ca₃SnO(100), with [01-1] along [001], in 92.5 Å² and 208 atoms; the film is strained by +2.9% and +2.9% in the plane and −0.8% along its normal", "values": {"electron_barrier_eV": 0.64, "hole_barrier_eV": -0.4, "work_of_separation_J_per_m2": 1.09, "shortest_distance_across_A": 2.05, "interface_dipole_eV": 1.05}, "standard_errors": {"electron_barrier_eV": 0.4, "hole_barrier_eV": 0.4, "interface_dipole_eV": 0.4}, "definitions": {"electron_barrier_eV": "The substrate's conduction edge less the Fermi level.", "hole_barrier_eV": "The Fermi level less the substrate's valence edge.", "work_of_separation_J_per_m2": "The energy to part the interface into two relaxed slabs, with the film still strained.", "shortest_distance_across_A": "The shortest distance between an atom of the substrate and one of the film.", "interface_dipole_eV": "How far joining raises the film's levels against the substrate's, from where a common vacuum level puts them.", "standard_errors": "Rough allowances for tied endings, a field in a slab, charge in r²SCAN's bands or a semimetal's gap on the k-mesh. They aren't statistical, and leave out the method's own error."}, "search": ["the learned potential PET-MAD, with D3's dispersion, relaxed 32 placings, and has a work of separation of 0.92 J/m² for this one", "Ca₃SnO(100) is made neutral by a partly filled outer plane, and ends, before relaxing and in 2 cells of its face, in Ca₂O, Ca₂Sn₂ at 2.4 Å", "NbN ends, before relaxing and in one cell of its face, in NbN, NbN at 2.2 Å"], "other_endings": [], "bonding": "shortest distance across 2.05 Å (Nb–O, the film's atom first); contacts within 1.17 times their covalent radii and 0.7 Å of both atoms' shortest: Nb–O 2.2 per nm² at 2.05–2.27 Å, N–Ca 4.3 per nm² at 2.34–2.45 Å, Nb–Ca 1.1 per nm² at 3.15 Å", "structure": {"cell_A": [[0.0, 9.618, 0.0], [-9.618, 0.0, 0.0], [0.0, 0.0, 50.4]], "symbols": "Ca Ca O Ca Sn Ca Sn Ca Ca O Ca Ca O Ca Sn Ca Sn Ca Ca O Ca Ca O Ca Sn Ca Sn Ca Ca O Ca Ca O Ca Sn Ca Sn Ca Ca O Ca Ca O Ca Sn Ca Sn Ca Ca O Ca Ca O Ca Sn Ca Sn Ca Ca O Ca Ca O Ca Sn Ca Sn Ca Ca O Ca Ca O Ca Sn Ca Sn Ca Ca O Ca Ca O Ca Sn Ca Sn Ca Ca O Ca Ca O Ca Sn Ca Sn Ca Ca O Nb N Nb N Nb N Nb N Nb N Nb N Nb N Nb N Nb N Nb N Nb N Nb N Nb N Nb N Nb N Nb N Nb N Nb N Nb N Nb N Nb N Nb N Nb N Nb N Nb N Nb N Nb N Nb N Nb N Nb N Nb N Nb N Nb N Nb N Nb N Nb N Nb N Nb N Nb N Nb N Nb N Nb N Nb N Nb N Nb N Nb N Nb N Nb N Nb N Nb N Nb N Nb N Nb N Nb N", "substrate_atoms": 100, "positions_from_the_learned_potential_A": [[-0.24, 2.4, 6.65], [-2.87, 9.61, 6.62], [-2.35, 2.41, 6.6], [-2.69, 2.4, 8.89], [-0.01, 0.0, 8.73], [-6.95, 2.4, 8.83], [-4.83, 9.62, 9.06], [-0.01, 2.41, 11.17], [-2.39, 0.0, 11.29], [-2.39, 2.4, 11.32], [-4.81, 2.41, 11.38], [-7.23, 0.0, 11.25], [-7.23, 2.4, 11.24], [-2.4, 2.4, 13.68], [0.0, 0.0, 13.68], [-7.21, 2.4, 13.68], [-4.81, 0.0, 13.68], [0.0, 2.4, 16.08], [-2.4, 0.0, 16.08], [-2.4, 2.4, 16.08], [-4.81, 2.4, 16.08], [-7.21, 0.0, 16.08], [-7.21, 2.4, 16.08], [-2.4, 2.4, 18.49], [0.0, 0.0, 18.49], [-7.21, 2.4, 18.49], [-4.81, 0.0, 18.49], [0.0, 2.4, 20.89], [-2.4, 0.0, 20.89], [-2.4, 2.4, 20.89], [-4.81, 2.4, 20.89], [-7.21, 0.0, 20.89], [-7.21, 2.4, 20.89], [-2.4, 2.4, 23.3], [0.0, 0.0, 23.3], [-7.21, 2.4, 23.3], [-4.81, 0.0, 23.3], [-0.0, 2.39, 25.62], [-2.45, 9.61, 25.73], [-2.41, 2.39, 25.71], [-4.79, 2.41, 25.79], [-7.18, 9.59, 25.72], [-7.19, 2.4, 25.68], [-2.19, 2.43, 28.15], [-0.03, 0.01, 27.89], [-7.31, 2.46, 28.03], [-4.89, 9.58, 28.18], [-5.03, 2.16, 30.43], [-8.34, 0.69, 30.58], [-7.16, 2.58, 30.6], [-0.24, 7.21, 6.65], [-2.87, 4.8, 6.62], [-2.35, 7.22, 6.6], [-2.69, 7.21, 8.89], [-0.01, 4.81, 8.73], [-6.95, 7.21, 8.83], [-4.83, 4.81, 9.06], [-0.01, 7.22, 11.17], [-2.39, 4.81, 11.29], [-2.39, 7.21, 11.32], [-4.81, 7.21, 11.38], [-7.23, 4.81, 11.25], [-7.23, 7.21, 11.24], [-2.4, 7.21, 13.68], [0.0, 4.81, 13.68], [-7.21, 7.21, 13.68], [-4.81, 4.81, 13.68], [0.0, 7.21, 16.08], [-2.4, 4.81, 16.08], [-2.4, 7.21, 16.08], [-4.81, 7.21, 16.08], [-7.21, 4.81, 16.08], [-7.21, 7.21, 16.08], [-2.4, 7.21, 18.49], [0.0, 4.81, 18.49], [-7.21, 7.21, 18.49], [-4.81, 4.81, 18.49], [0.0, 7.21, 20.89], [-2.4, 4.81, 20.89], [-2.4, 7.21, 20.89], [-4.81, 7.21, 20.89], [-7.21, 4.81, 20.89], [-7.21, 7.21, 20.89], [-2.4, 7.21, 23.3], [0.0, 4.81, 23.3], [-7.21, 7.21, 23.3], [-4.81, 4.81, 23.3], [-9.6, 7.22, 25.64], [-2.44, 4.81, 25.7], [-2.42, 7.22, 25.74], [-4.83, 7.19, 25.87], [-7.18, 4.84, 25.71], [-7.21, 7.21, 25.67], [-2.19, 7.18, 28.15], [-0.05, 4.8, 27.84], [-7.49, 7.21, 28.34], [-4.74, 4.76, 28.16], [-5.01, 7.27, 30.4], [-8.03, 4.64, 30.41], [-7.05, 6.61, 30.69], [-5.36, 4.69, 43.54], [-6.96, 3.09, 43.8], [-6.96, 3.09, 41.62], [-5.35, 4.69, 41.48], [-5.36, 4.68, 39.33], [-6.97, 3.08, 39.33], [-7.11, 3.0, 37.15], [-5.53, 4.65, 37.19], [-5.16, 4.65, 35.0], [-6.77, 3.14, 34.99], [-7.01, 2.81, 32.86], [-5.13, 4.56, 32.78], [-5.36, 7.9, 43.54], [-6.96, 6.29, 43.8], [-6.96, 6.29, 41.62], [-5.35, 7.9, 41.48], [-5.36, 7.89, 39.33], [-6.97, 6.28, 39.33], [-6.9, 6.43, 37.11], [-5.12, 7.85, 37.18], [-5.48, 7.84, 34.99], [-6.9, 6.09, 34.91], [-7.02, 6.54, 32.77], [-5.26, 7.79, 32.76], [-5.36, 1.48, 43.54], [-6.96, 9.5, 43.8], [-6.96, 9.5, 41.62], [-5.35, 1.49, 41.48], [-5.36, 1.48, 39.33], [-6.97, 9.49, 39.33], [-6.92, 9.21, 37.22], [-5.34, 1.42, 37.19], [-5.46, 1.42, 34.93], [-7.03, 9.52, 35.1], [-6.76, 9.37, 33.04], [-5.25, 1.43, 32.75], [-2.15, 4.69, 43.54], [-3.75, 3.09, 43.8], [-3.75, 3.09, 41.62], [-2.15, 4.69, 41.48], [-2.16, 4.68, 39.33], [-3.76, 3.08, 39.33], [-3.77, 3.24, 37.19], [-2.04, 4.56, 37.13], [-2.26, 4.63, 34.95], [-3.75, 2.88, 35.04], [-3.51, 3.09, 33.02], [-2.0, 4.59, 32.67], [-2.15, 7.9, 43.54], [-3.75, 6.29, 43.8], [-3.75, 6.29, 41.62], [-2.15, 7.9, 41.48], [-2.16, 7.89, 39.33], [-3.76, 6.28, 39.33], [-3.74, 6.05, 37.18], [-2.13, 7.66, 37.16], [-2.11, 7.97, 34.96], [-3.74, 6.4, 35.02], [-3.52, 6.05, 32.99], [-2.14, 7.78, 32.67], [-2.15, 1.48, 43.54], [-3.75, 9.5, 43.8], [-3.75, 9.5, 41.62], [-2.15, 1.49, 41.48], [-2.16, 1.48, 39.33], [-3.76, 9.49, 39.33], [-3.51, 9.46, 37.2], [-2.1, 1.63, 37.19], [-2.13, 1.27, 35.01], [-3.85, 9.43, 35.04], [-3.57, 9.44, 32.97], [-2.07, 1.39, 32.73], [-8.56, 4.69, 43.54], [-0.55, 3.09, 43.8], [-0.55, 3.09, 41.62], [-8.56, 4.69, 41.48], [-8.57, 4.68, 39.33], [-0.56, 3.08, 39.33], [-0.31, 3.09, 37.18], [-8.39, 4.76, 37.13], [-8.48, 4.45, 34.91], [-0.62, 3.02, 35.04], [-0.56, 3.0, 33.01], [-8.54, 4.62, 32.74], [-8.56, 7.9, 43.54], [-0.55, 6.29, 43.8], [-0.55, 6.29, 41.62], [-8.56, 7.9, 41.48], [-8.57, 7.89, 39.33], [-0.56, 6.28, 39.33], [-0.5, 6.08, 37.24], [-8.7, 7.84, 37.18], [-8.37, 7.81, 34.99], [-0.5, 6.19, 35.02], [-0.62, 6.25, 33.0], [-8.6, 7.9, 32.77], [-8.56, 1.48, 43.54], [-0.55, 9.5, 43.8], [-0.55, 9.5, 41.62], [-8.56, 1.49, 41.48], [-8.57, 1.48, 39.33], [-0.56, 9.49, 39.33], [-0.75, 9.43, 37.18], [-8.56, 1.26, 37.21], [-8.46, 1.6, 35.01], [-0.36, 9.48, 35.04], [-0.67, 9.31, 33.01], [-8.57, 1.37, 32.84]], "relaxed_positions_A": [[-0.24, 2.4, 6.65], [-2.87, 9.61, 6.62], [-2.35, 2.41, 6.6], [-2.69, 2.4, 8.89], [-0.01, 0.0, 8.73], [-6.95, 2.4, 8.83], [-4.83, 9.62, 9.06], [-0.01, 2.41, 11.17], [-2.39, 0.0, 11.29], [-2.39, 2.4, 11.32], [-4.81, 2.41, 11.38], [-7.23, 0.0, 11.25], [-7.23, 2.4, 11.24], [-2.4, 2.4, 13.68], [0.0, 0.0, 13.68], [-7.21, 2.4, 13.68], [-4.81, 0.0, 13.68], [0.0, 2.4, 16.08], [-2.4, 0.0, 16.08], [-2.4, 2.4, 16.08], [-4.81, 2.4, 16.08], [-7.21, 0.0, 16.08], [-7.21, 2.4, 16.08], [-2.4, 2.4, 18.49], [0.0, 0.0, 18.49], [-7.21, 2.4, 18.49], [-4.81, 0.0, 18.49], [0.0, 2.4, 20.89], [-2.4, 0.0, 20.89], [-2.4, 2.4, 20.89], [-4.81, 2.4, 20.89], [-7.21, 0.0, 20.89], [-7.21, 2.4, 20.89], [-2.4, 2.4, 23.3], [0.0, 0.0, 23.3], [-7.21, 2.4, 23.3], [-4.81, 0.0, 23.3], [-0.01, 2.4, 25.6], [-2.44, 9.61, 25.69], [-2.41, 2.39, 25.68], [-4.78, 2.42, 25.74], [-7.19, 9.59, 25.69], [-7.19, 2.41, 25.67], [-2.2, 2.43, 28.14], [-0.06, 0.0, 27.83], [-7.29, 2.47, 27.99], [-4.84, 9.59, 28.09], [-5.04, 2.12, 30.31], [-8.48, 0.83, 30.48], [-7.14, 2.6, 30.53], [-0.24, 7.21, 6.65], [-2.87, 4.8, 6.62], [-2.35, 7.22, 6.6], [-2.69, 7.21, 8.89], [-0.01, 4.81, 8.73], [-6.95, 7.21, 8.83], [-4.83, 4.81, 9.06], [-0.01, 7.22, 11.17], [-2.39, 4.81, 11.29], [-2.39, 7.21, 11.32], [-4.81, 7.21, 11.38], [-7.23, 4.81, 11.25], [-7.23, 7.21, 11.24], [-2.4, 7.21, 13.68], [0.0, 4.81, 13.68], [-7.21, 7.21, 13.68], [-4.81, 4.81, 13.68], [0.0, 7.21, 16.08], [-2.4, 4.81, 16.08], [-2.4, 7.21, 16.08], [-4.81, 7.21, 16.08], [-7.21, 4.81, 16.08], [-7.21, 7.21, 16.08], [-2.4, 7.21, 18.49], [0.0, 4.81, 18.49], [-7.21, 7.21, 18.49], [-4.81, 4.81, 18.49], [0.0, 7.21, 20.89], [-2.4, 4.81, 20.89], [-2.4, 7.21, 20.89], [-4.81, 7.21, 20.89], [-7.21, 4.81, 20.89], [-7.21, 7.21, 20.89], [-2.4, 7.21, 23.3], [0.0, 4.81, 23.3], [-7.21, 7.21, 23.3], [-4.81, 4.81, 23.3], [-9.62, 7.22, 25.61], [-2.42, 4.81, 25.68], [-2.41, 7.21, 25.7], [-4.82, 7.18, 25.84], [-7.19, 4.85, 25.7], [-7.22, 7.21, 25.69], [-2.17, 7.18, 28.14], [-0.05, 4.79, 27.82], [-7.53, 7.24, 28.29], [-4.71, 4.76, 28.16], [-5.0, 7.31, 30.23], [-8.0, 4.64, 30.36], [-7.01, 6.6, 30.62], [-5.39, 4.67, 43.41], [-6.99, 3.07, 43.67], [-6.99, 3.07, 41.49], [-5.39, 4.68, 41.35], [-5.39, 4.66, 39.2], [-7.0, 3.06, 39.2], [-7.23, 3.1, 37.08], [-5.57, 4.7, 37.11], [-5.16, 4.68, 34.98], [-6.81, 3.15, 34.95], [-7.01, 2.77, 32.79], [-5.21, 4.62, 32.75], [-5.39, 7.88, 43.41], [-6.99, 6.28, 43.67], [-6.99, 6.28, 41.49], [-5.39, 7.88, 41.35], [-5.39, 7.87, 39.2], [-7.0, 6.27, 39.2], [-6.97, 6.52, 36.99], [-5.16, 7.87, 37.0], [-5.44, 7.9, 34.8], [-6.92, 6.16, 34.82], [-6.95, 6.57, 32.67], [-5.17, 7.78, 32.59], [-5.39, 1.47, 43.41], [-6.99, 9.48, 43.67], [-6.99, 9.48, 41.49], [-5.39, 1.47, 41.35], [-5.39, 1.46, 39.2], [-7.0, 9.47, 39.2], [-6.92, 9.23, 37.12], [-5.4, 1.44, 37.1], [-5.5, 1.43, 34.84], [-7.11, 9.55, 34.97], [-6.81, 9.26, 32.89], [-5.27, 1.43, 32.65], [-2.18, 4.67, 43.41], [-3.78, 3.07, 43.67], [-3.78, 3.07, 41.49], [-2.18, 4.68, 41.35], [-2.19, 4.66, 39.2], [-3.79, 3.06, 39.2], [-3.78, 3.32, 37.08], [-2.03, 4.65, 36.97], [-2.22, 4.65, 34.78], [-3.8, 2.92, 34.92], [-3.56, 3.17, 32.89], [-2.0, 4.66, 32.48], [-2.18, 7.88, 43.41], [-3.78, 6.28, 43.67], [-3.78, 6.28, 41.49], [-2.18, 7.88, 41.35], [-2.19, 7.87, 39.2], [-3.79, 6.27, 39.2], [-3.79, 6.08, 37.05], [-2.13, 7.7, 36.97], [-2.09, 7.89, 34.77], [-3.75, 6.42, 34.85], [-3.58, 6.03, 32.83], [-2.25, 7.81, 32.45], [-2.18, 1.47, 43.41], [-3.78, 9.48, 43.67], [-3.78, 9.48, 41.49], [-2.18, 1.47, 41.35], [-2.19, 1.46, 39.2], [-3.79, 9.47, 39.2], [-3.5, 9.45, 37.1], [-2.15, 1.67, 37.06], [-2.14, 1.39, 34.88], [-3.82, 9.48, 34.88], [-3.62, 9.44, 32.82], [-2.15, 1.41, 32.56], [-8.6, 4.67, 43.41], [-0.58, 3.07, 43.67], [-0.58, 3.07, 41.49], [-8.59, 4.68, 41.35], [-8.6, 4.66, 39.2], [-0.59, 3.06, 39.2], [-0.35, 3.15, 37.08], [-8.46, 4.83, 36.97], [-8.48, 4.47, 34.75], [-0.62, 3.09, 34.87], [-0.75, 3.03, 32.8], [-8.49, 4.62, 32.69], [-8.6, 7.88, 43.41], [-0.58, 6.28, 43.67], [-0.58, 6.28, 41.49], [-8.59, 7.88, 41.35], [-8.6, 7.87, 39.2], [-0.59, 6.27, 39.2], [-0.48, 6.2, 37.08], [-8.72, 7.95, 37.06], [-8.47, 7.84, 34.92], [-0.52, 6.2, 34.84], [-0.66, 6.43, 32.81], [-8.63, 7.93, 32.67], [-8.6, 1.47, 43.41], [-0.58, 9.48, 43.67], [-0.58, 9.48, 41.49], [-8.59, 1.47, 41.35], [-8.6, 1.46, 39.2], [-0.59, 9.47, 39.2], [-0.81, 9.5, 37.07], [-8.59, 1.33, 37.06], [-8.52, 1.64, 34.88], [-0.43, 9.52, 34.93], [-0.72, 9.33, 32.89], [-8.63, 1.38, 32.75]], "largest_force_eV_per_A": 0.063}, "notes_on_the_results": {"warnings": ["Ca₃SnO's bare levels, and so the dipole, are those of its partly filled plane, and may be far from a real surface's. So may the line-up, where the crystals hardly bond.", "r²SCAN all but closes Ca₃SnO's gap, so its edges are less sure.", "The Fermi level has reached r²SCAN's own valence band, whose carriers hold it back, so the barriers are less sure. The edges are read just behind the relaxed atoms.", "A negative barrier's size isn't reliable, since the edges were corrected after the charge had settled, and the k-mesh misses the band's extremum. It means that there is little or no barrier, and that the other is about the gap.", "The joined cell has rearranged, moving an atom of Ca in Ca₃SnO by 1.5 Å, and another search could end elsewhere.", "The crystals have begun to react or mix, and the values include that. These atoms have lost at least half of their shortest bonds to their own crystal, and are bonded to the other: 1 Ca of Ca₃SnO (from O to N)."]}, "run_times": ["structure search with the learned potential PET-MAD and D3 (208 atoms): 393 s on 16 vCPUs (AMD EPYC).", "r²SCAN+rVV10 potentials and edges of a bulk crystal in our DFT code (5 atoms): 4 s on 16 vCPUs (AMD EPYC).", "HSE06 band edges of a bulk crystal in our DFT code (5 atoms): 8 s on 16 vCPUs (AMD EPYC).", "r²SCAN+rVV10 relaxation of a slab in our DFT code, 4 runs (100 to 208 atoms): 82 to 3,880 s each on 16 vCPUs (AMD EPYC, Intel Xeon).", "r²SCAN+rVV10 single point of a slab in our DFT code (208 atoms): 645 s on 60 vCPUs (Intel Xeon).", "r²SCAN+rVV10 single point of a slab in our DFT code, 2 runs (100 to 108 atoms): 153 to 204 s each on 16 vCPUs (AMD EPYC, Intel Xeon)."]}